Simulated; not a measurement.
{"series": "The (0001) films of TaN (WC type) with both faces ending in Ta, with O on the upper face", "what_changes": "the thickness", "about": "These values are gathered from the members' own records, and the series may have further members that aren't given here. A pair of members is compared in the methods that have both. The methods disagree on it if two put it in opposite orders, each by more than any stated margin, and it's otherwise too close to tell if one is within that margin. Signs are counted likewise. A percentage is null where the mean size is within the margin. Agreement between methods doesn't show that they're right.", "quantities": [{"quantity": "the ballistic conductance per area along [11-20], in 1/(fΩ m²)", "methods_and_checks": ["Plane-wave DFT in VASP, for perfect, free-standing cuts through the crystal, relaxed in r²SCAN, and scaled to each other method's lattice. The cover has one atom in every 2 repeats of the bare film, or 6.7 per nm². It's perfectly ordered, so it changes the bands but scatters nothing. Its atoms lie 2.9 Å apart, in rows that are 5.1 Å apart and run at 60° to [11-20] and 30° to [1-100]. PBEsol+SOC has spin–orbit coupling. Sizes are nominal. The ballistic conductance counts the open channels at 300 K, and isn't a resistivity. It hasn't been checked against measurements."], "members": [{"member": "0.72 nm, of Ta6N4O", "note": "It has moments in r²SCAN, unlike the bulk in these runs. r²SCAN tends to overestimate a metal's moments, so they may be too large or spurious. Only r²SCAN's values are of a state with spin, as the other methods' final runs have none, which is part of their spread. In r²SCAN its moments gain under 5 meV, and weren't checked on denser k-points, so the state with no spin may be as low. In r²SCAN two starts ended in different states of the spins. Of the bare film. The methods differ by over half on the largest moment, which is part of their spread.", "r²SCAN": 0.745, "PBEsol": 0.83, "RPBE": 0.812, "PBEsol+SOC": 0.804}, {"member": "1.30 nm, of Ta10N8O", "note": "It has moments in r²SCAN, unlike the bulk in these runs. r²SCAN tends to overestimate a metal's moments, so they may be too large or spurious. Only r²SCAN's values are of a state with spin, as the other methods' final runs have none, which is part of their spread. In r²SCAN two starts ended in different states of the spins. Of the bare film. The methods differ by over half on the largest moment, which is part of their spread.", "r²SCAN": 0.439, "PBEsol": 0.478, "RPBE": 0.472, "PBEsol+SOC": 0.446}], "agreement": {"margin": 0.001, "all methods": {"on_each_member's_sign": {"agree": 2, "disagree": 0}, "on_each_pair's_order": {"agree": 1, "disagree": 0}}, "PBEsol against r²SCAN": {"on_each_member's_sign": {"agree": 2, "disagree": 0}, "on_each_pair's_order": {"agree": 1, "disagree": 0}, "mean_difference": 0.062, "mean_absolute_difference_as_percent_of_the_mean_size": 10.5, "mean_absolute_difference_in_changes_between_members_as_percent_of_their_mean_size": 15.0}, "RPBE against r²SCAN": {"on_each_member's_sign": {"agree": 2, "disagree": 0}, "on_each_pair's_order": {"agree": 1, "disagree": 0}, "mean_difference": 0.05, "mean_absolute_difference_as_percent_of_the_mean_size": 8.4, "mean_absolute_difference_in_changes_between_members_as_percent_of_their_mean_size": 11.1}, "PBEsol+SOC against r²SCAN": {"on_each_member's_sign": {"agree": 2, "disagree": 0}, "on_each_pair's_order": {"agree": 1, "disagree": 0}, "mean_difference": 0.033, "mean_absolute_difference_as_percent_of_the_mean_size": 5.6, "mean_absolute_difference_in_changes_between_members_as_percent_of_their_mean_size": 17.0}}}, {"quantity": "the ballistic conductance per area along [1-100], in 1/(fΩ m²)", "methods_and_checks": ["Plane-wave DFT in VASP, for perfect, free-standing cuts through the crystal, relaxed in r²SCAN, and scaled to each other method's lattice. The cover has one atom in every 2 repeats of the bare film, or 6.7 per nm². It's perfectly ordered, so it changes the bands but scatters nothing. Its atoms lie 2.9 Å apart, in rows that are 5.1 Å apart and run at 60° to [11-20] and 30° to [1-100]. PBEsol+SOC has spin–orbit coupling. Sizes are nominal. The ballistic conductance counts the open channels at 300 K, and isn't a resistivity. It hasn't been checked against measurements."], "members": [{"member": "0.72 nm, of Ta6N4O", "note": "It has moments in r²SCAN, unlike the bulk in these runs. r²SCAN tends to overestimate a metal's moments, so they may be too large or spurious. Only r²SCAN's values are of a state with spin, as the other methods' final runs have none, which is part of their spread. In r²SCAN its moments gain under 5 meV, and weren't checked on denser k-points, so the state with no spin may be as low. In r²SCAN two starts ended in different states of the spins. Of the bare film. The methods differ by over half on the largest moment, which is part of their spread.", "r²SCAN": 0.704, "PBEsol": 0.793, "RPBE": 0.778, "PBEsol+SOC": 0.761}, {"member": "1.30 nm, of Ta10N8O", "note": "It has moments in r²SCAN, unlike the bulk in these runs. r²SCAN tends to overestimate a metal's moments, so they may be too large or spurious. Only r²SCAN's values are of a state with spin, as the other methods' final runs have none, which is part of their spread. In r²SCAN two starts ended in different states of the spins. Of the bare film. The methods differ by over half on the largest moment, which is part of their spread.", "r²SCAN": 0.417, "PBEsol": 0.458, "RPBE": 0.453, "PBEsol+SOC": 0.424}], "agreement": {"margin": 0.001, "all methods": {"on_each_member's_sign": {"agree": 2, "disagree": 0}, "on_each_pair's_order": {"agree": 1, "disagree": 0}}, "PBEsol against r²SCAN": {"on_each_member's_sign": {"agree": 2, "disagree": 0}, "on_each_pair's_order": {"agree": 1, "disagree": 0}, "mean_difference": 0.065, "mean_absolute_difference_as_percent_of_the_mean_size": 11.6, "mean_absolute_difference_in_changes_between_members_as_percent_of_their_mean_size": 16.7}, "RPBE against r²SCAN": {"on_each_member's_sign": {"agree": 2, "disagree": 0}, "on_each_pair's_order": {"agree": 1, "disagree": 0}, "mean_difference": 0.055, "mean_absolute_difference_as_percent_of_the_mean_size": 9.8, "mean_absolute_difference_in_changes_between_members_as_percent_of_their_mean_size": 13.2}, "PBEsol+SOC against r²SCAN": {"on_each_member's_sign": {"agree": 2, "disagree": 0}, "on_each_pair's_order": {"agree": 1, "disagree": 0}, "mean_difference": 0.032, "mean_absolute_difference_as_percent_of_the_mean_size": 5.7, "mean_absolute_difference_in_changes_between_members_as_percent_of_their_mean_size": 17.4}}}, {"quantity": "the adsorption energy over half a molecule, in eV", "methods_and_checks": ["Plane-wave DFT in VASP, for perfect, free-standing cuts through the crystal, relaxed in r²SCAN, and scaled to each other method's lattice. The cover has one atom in every 2 repeats of the bare film, or 6.7 per nm². It's perfectly ordered, so it changes the bands but scatters nothing. Its atoms lie 2.9 Å apart, in rows that are 5.1 Å apart and run at 60° to [11-20] and 30° to [1-100]. PBEsol+SOC has spin–orbit coupling. Sizes are nominal. The ballistic conductance counts the open channels at 300 K, and isn't a resistivity. It hasn't been checked against measurements."], "members": [{"member": "0.72 nm, of Ta6N4O", "note": "It has moments in r²SCAN, unlike the bulk in these runs. r²SCAN tends to overestimate a metal's moments, so they may be too large or spurious. Only r²SCAN's values are of a state with spin, as the other methods' final runs have none, which is part of their spread. In r²SCAN its moments gain under 5 meV, and weren't checked on denser k-points, so the state with no spin may be as low. In r²SCAN two starts ended in different states of the spins. Of the bare film. The methods differ by over half on the largest moment, which is part of their spread.", "r²SCAN": -5.69, "PBEsol": -5.54, "RPBE": -5.04}, {"member": "1.30 nm, of Ta10N8O", "note": "It has moments in r²SCAN, unlike the bulk in these runs. r²SCAN tends to overestimate a metal's moments, so they may be too large or spurious. Only r²SCAN's values are of a state with spin, as the other methods' final runs have none, which is part of their spread. In r²SCAN two starts ended in different states of the spins. Of the bare film. The methods differ by over half on the largest moment, which is part of their spread.", "r²SCAN": -5.7, "PBEsol": -5.55, "RPBE": -5.05}], "agreement": {"margin": 0.03, "all methods": {"on_each_member's_sign": {"agree": 2, "disagree": 0}, "on_each_pair's_order": {"agree": 0, "disagree": 0, "too_close_to_tell": 1}}, "PBEsol against r²SCAN": {"on_each_member's_sign": {"agree": 2, "disagree": 0}, "on_each_pair's_order": {"agree": 0, "disagree": 0, "too_close_to_tell": 1}, "mean_difference": 0.15, "mean_absolute_difference_as_percent_of_the_mean_size": 2.6, "mean_absolute_difference_in_changes_between_members_as_percent_of_their_mean_size": null}, "RPBE against r²SCAN": {"on_each_member's_sign": {"agree": 2, "disagree": 0}, "on_each_pair's_order": {"agree": 0, "disagree": 0, "too_close_to_tell": 1}, "mean_difference": 0.65, "mean_absolute_difference_as_percent_of_the_mean_size": 11.4, "mean_absolute_difference_in_changes_between_members_as_percent_of_their_mean_size": null}}}]}